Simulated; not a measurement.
{"title": "Diffusion of Ar through Ti, as an interstitial", "series": ["Ar in elemental metals, between the sites", "Light impurities in Ti, between the sites"], "method": "Plane-wave PAW DFT in VASP 6.6.1, in a neutral periodic cell of the ideal crystal, of fixed size, with no spin–orbit coupling. The supercells have no spin, though PBEsol tested the guest's main structures for a moment. The learned potentials PET-OMat-S 1.0 and PET-MAD-S 1.6 proposed structures and shaped the optimiser's steps, and give none of the values. r²SCAN relaxed them with quicker settings: a coarse 2×2×2 k-mesh, a smearing of 0.2 eV, a cutoff of 400 eV, and softer PAW datasets, some with fewer semicore shells. Those also gave the guest's force constants, by central differences with the host held still. Its final energies are single points at 500 eV, with the recommended or harder datasets, on a 5×5×4 mesh in the coarse mesh's density (Harris's energy), extrapolated from a smearing of 0.1 eV to none. For those each structure was given any symmetry that it had within 0.1 Å, and stretched to those datasets' lattice, which was relaxed at 800 eV. r²SCAN+rVV10, PBEsol and RPBE gave single points at those structures on the coarse mesh, stretched to each one's own lattice (for r²SCAN+rVV10 only to first order, by the pressure), and take r²SCAN's correction for the mesh and its force constants. Each relaxed its own gases and elements.", "search": "Between them the potentials found 5 forms and tried 44 paths. r²SCAN's runs on those that could matter numbered 10 for single points, 1 for relaxations and 3 for searches for saddles. Each new saddle that converged was followed down to its ends. Twenty random cases were searched again, harder and from another seed but with the same potentials. They gave no path that was over 0.02 eV (1%) lower. The guest may push out a host atom that stays near, but the crystal has no other defect. In a real film, grain boundaries are often much faster than the lattice.", "definitions": "A migration barrier is the highest saddle of the lowest path found on which the guest can travel without end in those directions, over its lowest form. Directions are on the conventional cell's three axes. The diffusivity is a lone interstitial's, from harmonic transition-state theory for each hop found, summed over the crystal's network of them. It counts only the guest's own vibrations, and leaves out the host's, tunnelling, recrossing, expansion, melting and changes of phase. The theory fails where a barrier is under a few kT, and an error of 0.1 eV is 0.75 decades at 400 °C. The activation energy and D₀ are those of the tangent to ln D against 1/kT. The permeability is the interstitials' steady flux times a film's thickness, with 1 bar of each named gas on one side and no guest on the other. It assumes a dilute solution, surfaces in equilibrium with the gases, and that no compound of the guest forms, so under a reactive gas it's only a coefficient, to be scaled down to the guest's real activity. A relaxation volume is the defect's swelling of the crystal at a fixed shape: the rise in the cell's pressure times its volume, over the bulk modulus for an even scaling of the perfect crystal. A free crystal's can differ much where the crystal is anisotropic or its atoms shift under pressure, and a small one even in sign. The strain energy is roughly what the even swelling would release, and hasn't been taken off.", "known_errors": "We found no sound measurement for this sort of guest and host, so these values are unchecked. In tests, a still finer mesh moved barriers by up to 0.04 eV (3%) in eight cases, harder datasets at 600 eV by up to 0.01 eV (1%) in six, and a self-consistent density by as much in five. The fine mesh's own correction can be 0.2 eV (about 10%), so the path that the coarse one chose may not be quite the lowest. The cell's size wasn't tested. Relaxation volumes come from the coarse mesh, and were up to 12% off for five interstitials, and probably about 20% for copper's vacancy, though one doubtful test gave 50%. A hop that seemed to lie well under the highest had only one single point, which can miss its top.", "host": {"name": "Ti", "structure": "hexagonal close-packed", "space_group": "P6_3/mmc (194)", "r²SCAN lattice constants, Å": [2.939, 2.939, 4.644], "r²SCAN bulk modulus, under a uniform stretch with no relaxation, GPa": 117, "supercell": "96 sites, about 12 Å or more from their images"}, "traps": "In r²SCAN, a vacancy binds this guest by 2.56 eV. With vacancies in equilibrium, r²SCAN has only about 10^-4 of the guests as interstitials at 400 °C. So a measured diffusivity would be that much lower, unless the guest moves faster with vacancies, which wasn't calculated. Such traps lower the effective diffusivity, but not the steady permeation by interstitials.", "values": {"migration barrier within the (0 0 1) plane, eV": {"static": {"r²SCAN": 0.93, "r²SCAN+rVV10": 0.96, "PBEsol": 0.85, "RPBE": 0.75}, "with zero-point energies": {"r²SCAN": 0.91, "r²SCAN+rVV10": 0.94, "PBEsol": 0.83, "RPBE": 0.73}}, "migration barrier in all three dimensions, eV": {"static": {"r²SCAN": 1.04, "r²SCAN+rVV10": 1.08, "PBEsol": 1.0, "RPBE": 0.88}, "with zero-point energies": {"r²SCAN": 1.02, "r²SCAN+rVV10": 1.06, "PBEsol": 0.98, "RPBE": 0.86}}, "agreement": "r²SCAN, r²SCAN+rVV10, PBEsol and RPBE put the lowest static barrier from 0.75 to 0.96 eV, a spread of 23% of r²SCAN's value.", "diffusivity in the fastest direction": {"direction, in r²SCAN at 400 °C": "within the (0 0 1) plane", "log₁₀ D, with D in m²/s": {"100 °C": {"r²SCAN": -18.2, "r²SCAN+rVV10": -18.7, "PBEsol": -17.1, "RPBE": -15.8}, "400 °C": {"r²SCAN": -12.6, "r²SCAN+rVV10": -12.9, "PBEsol": -12.0, "RPBE": -11.3}, "800 °C": {"r²SCAN": -10.0, "r²SCAN+rVV10": -10.2, "PBEsol": -9.6, "RPBE": -9.2}}, "activation energy at 400 °C, eV": {"r²SCAN": 0.94, "r²SCAN+rVV10": 0.97, "PBEsol": 0.85, "RPBE": 0.75}, "log₁₀ D₀ at 400 °C, with D₀ in m²/s": {"r²SCAN": -5.6, "r²SCAN+rVV10": -5.6, "PBEsol": -5.6, "RPBE": -5.6}}, "diffusivity in the slowest direction": {"direction, in r²SCAN at 400 °C": "along [0 0 1]", "log₁₀ D, with D in m²/s": {"100 °C": {"r²SCAN": -19.9, "r²SCAN+rVV10": -20.4, "PBEsol": -19.2, "RPBE": -17.6}, "400 °C": {"r²SCAN": -13.6, "r²SCAN+rVV10": -13.9, "PBEsol": -13.2, "RPBE": -12.3}, "800 °C": {"r²SCAN": -10.7, "r²SCAN+rVV10": -10.9, "PBEsol": -10.5, "RPBE": -9.9}}, "activation energy at 400 °C, eV": {"r²SCAN": 1.04, "r²SCAN+rVV10": 1.08, "PBEsol": 1.0, "RPBE": 0.87}, "log₁₀ D₀ at 400 °C, with D₀ in m²/s": {"r²SCAN": -5.8, "r²SCAN+rVV10": -5.8, "PBEsol": -5.8, "RPBE": -5.8}}, "log₁₀ of the permeability in the fastest direction, in atoms m⁻¹ s⁻¹": {"under Ar": {"100 °C": {"r²SCAN": -79.5, "r²SCAN+rVV10": -77.7, "PBEsol": -73.0, "RPBE": -83.9}, "400 °C": {"r²SCAN": -36.9, "r²SCAN+rVV10": -35.9, "PBEsol": -33.3, "RPBE": -39.3}, "800 °C": {"r²SCAN": -17.0, "r²SCAN+rVV10": -16.4, "PBEsol": -14.8, "RPBE": -18.6}}}}, "the lowest form, in r²SCAN": {"form": "The guest lies 2.05 Å from the nearest site, which is one of Ti.", "guest's nearest atoms' distances, Å": {"Ti": [2.33, 2.33, 2.33, 2.33, 2.33, 2.33]}, "guest's Bader charge, e": -0.77, "guest's Bader volume, Å³": 15.0, "quanta of the guest's vibrations, meV": [31, 31, 36], "relaxation volume, Å³": 20.4, "strain energy of the fixed cell, eV": 0.09, "atoms around the guest (x y z from it, Å)": "Ti 0.00 1.89 -1.37; Ti -1.64 -0.94 -1.37; Ti 1.64 -0.94 -1.37; Ti -1.64 0.94 1.37; Ti 1.64 0.94 1.37; Ti 0.00 -1.89 1.37; Ti -2.96 1.71 -1.15; Ti 2.96 1.71 -1.15"}, "the highest saddle for travel within the (0 0 1) plane, in r²SCAN": {"on a hop in which": "the guest moves 2.94 Å", "form": "The guest lies 1.43 Å from the nearest site, which is one of Ti. Sites with no atom of their own within 0.7 Å: Ti (1.4 Å from the guest), Ti (1.4 Å from the guest). An atom of Ti (2.3 Å from the guest) lies off the sites, or shares one. An atom of Ti (2.3 Å from the guest) lies off the sites, or shares one.", "guest's nearest atoms' distances, Å": {"Ti": [2.27, 2.27, 2.59, 2.59, 2.59, 2.59]}, "guest's Bader charge, e": -0.6, "guest's Bader volume, Å³": 16.2, "quanta of the guest's vibrations across the path, meV": [12, 45], "relaxation volume, Å³": 22.9, "strain energy of the fixed cell, eV": 0.11, "atoms around the guest (x y z from it, Å)": "Ti 1.24 0.72 -1.76; Ti -1.24 -0.72 1.76; Ti -0.67 -2.21 -1.16; Ti -2.25 0.52 -1.16; Ti 0.67 2.21 1.16; Ti 2.25 -0.52 1.16; Ti -0.74 3.07 -1.23; Ti 2.28 -2.18 -1.23; Ti -2.28 2.18 1.23; Ti 0.74 -3.07 1.23"}, "the highest saddle for travel in all three dimensions, in r²SCAN": {"on a hop in which": "the guest moves 1.88 Å and an atom of Ti moves 1.26 Å", "form": "The guest lies 1.14 Å from the nearest site, which is one of Ti. Site with no atom of its own within 0.7 Å: Ti (1.1 Å from the guest). An atom of Ti (2.4 Å from the guest) lies off the sites, or shares one.", "guest's nearest atoms' distances, Å": {"Ti": [2.37, 2.38, 2.42, 2.66, 2.75, 2.85]}, "guest's Bader charge, e": -0.5, "guest's Bader volume, Å³": 16.5, "quanta of the guest's vibrations across the path, meV": [24, 34], "relaxation volume, Å³": 23.5, "strain energy of the fixed cell, eV": 0.12, "atoms around the guest (x y z from it, Å)": "Ti -2.08 -0.73 -0.87; Ti 0.75 0.96 2.05; Ti 2.30 -0.17 -0.74; Ti 0.49 2.54 -0.63; Ti -0.91 -1.90 1.76; Ti 0.56 -2.70 -0.74; Ti 0.46 0.70 -2.97; Ti -2.46 0.88 1.71; Ti 2.08 -1.85 1.74"}, "path": {"about": "These hops can be repeated without end, with any steps between forms that differ by under 0.35 Å, which are taken to have no barrier and aren't listed. Energies here are r²SCAN's with the quicker settings, which can be 0.1 eV or more off, over form A, which is the lowest. A form with no energy wasn't fully relaxed in DFT, and its shape may be a learned potential's.", "forms": {"A": {"energy, eV": 0.0, "form": "The guest lies 2.05 Å from the nearest site, which is one of Ti.", "guest's nearest atoms' distances, Å": {"Ti": [2.33, 2.33, 2.33, 2.33, 2.33, 2.33]}}}, "hops": [{"from": "A", "to": "A", "in which": "the guest moves 2.94 Å", "top, eV": 0.91}]}, "run_times": ["a perfect crystal, relaxed in r²SCAN in VASP, 3 runs (2 atoms): 49 to 251 s each on 32 vCPUs (AMD EPYC, Intel Xeon).", "a perfect crystal, relaxed in PBEsol in VASP, 2 runs (2 atoms): 106 to 151 s each on 32 vCPUs (AMD EPYC).", "a perfect crystal, relaxed in RPBE in VASP, 2 runs (2 atoms): 98 to 138 s each on 32 vCPUs (AMD EPYC, Intel Xeon).", "a perfect crystal, relaxed in r²SCAN+rVV10 in VASP, 2 runs (2 atoms): 206 to 262 s each on 32 vCPUs (AMD EPYC).", "a reference gas, relaxed in r²SCAN in VASP, with its vibrations (1 atoms): 55 s on 16 vCPUs (AMD EPYC).", "a reference gas, relaxed in PBEsol in VASP, with its vibrations (1 atoms): 25 s on 16 vCPUs (Intel Xeon).", "a reference gas, relaxed in RPBE in VASP, with its vibrations (1 atoms): 31 s on 16 vCPUs (AMD EPYC).", "a reference gas, relaxed in r²SCAN+rVV10 in VASP, with its vibrations (1 atoms): 80 s on 16 vCPUs (Intel Xeon).", "single points in r²SCAN and r²SCAN+rVV10 in VASP, with Bader charges by critic2, and r²SCAN's levels on the fine mesh, 4 runs (96 to 97 atoms): 4,120 to 15,327 s each on 32 vCPUs (AMD EPYC).", "a PBEsol single point in VASP, on the coarse mesh, 4 runs (96 to 97 atoms): 897 to 1,373 s each on 16 vCPUs (AMD EPYC, Intel Xeon).", "a RPBE single point in VASP, on the coarse mesh, 4 runs (96 to 97 atoms): 940 to 1,322 s each on 16 vCPUs (AMD EPYC, Intel Xeon).", "a search for forms and paths with the learned potential PET-OMat-S 1.0, which only proposes structures (97 atoms): 238 s on 8 vCPUs (AMD EPYC).", "a search for forms and paths with the learned potential PET-MAD-S 1.6, which only proposes structures (97 atoms): 547 s on 8 vCPUs (AMD EPYC).", "the choice of the next runs, with any further paths from the learned potential PET-OMat-S 1.0, 5 runs: 2 s each on 4 vCPUs (AMD EPYC, Intel Xeon).", "a r²SCAN single point in VASP, to screen a proposed structure, 10 runs (97 atoms): 949 to 1,687 s each on 16 vCPUs (AMD EPYC, Intel Xeon).", "a r²SCAN relaxation in VASP, with the guest's force constants (97 atoms): 2,723 s on 32 vCPUs (Intel Xeon).", "a r²SCAN search for a saddle in VASP, with the guest's force constants and a descent to its ends, 2 runs (97 atoms): 4,361 to 6,008 s each on 32 vCPUs (AMD EPYC).", "a r²SCAN search for a saddle in VASP, from an elastic band, with the guest's force constants and a descent to its ends (97 atoms): 20,595 s on 32 vCPUs (AMD EPYC).", "PBEsol single points in VASP, with and without spin, 2 runs (97 atoms): 2,284 to 2,314 s each on 16 vCPUs (Intel Xeon)."]}